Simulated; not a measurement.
{"formula": "Ti5Ga3S", "space_group": "P6_3/mcm", "property": "phonon-limited electrical resistivity", "method": {"name": "An attempt at harmonic phonons and their coupling to the electrons by linear response in r²SCAN, without spin–orbit coupling, and then at the Boltzmann equation, whose result our own script scales to the converged plasma energy", "program": "dft", "known_error": "In our tests it gave 0.35 to 1.6 times the measured resistivities of 37 compounds, and typically 0.85 times."}, "notes": ["The DFT code relaxed the crystal again in r²SCAN, where its volume is the same. Linear response gave its harmonic phonons and their coupling to the electrons, on a mesh that stands for a supercell 11 Å wide. The electrons' smearing of 0.4 eV, with which the phonons were calculated, can hide a weak charge-density wave. For the sums over the Fermi surface, the phonons and their coupling were interpolated onto a much denser mesh.", "Spin fluctuations are left out, and if they are strong here they would add to the resistivity."], "caution": "Some of these results are doubtful; see the notes after them.", "values": {"resistivity_300K_microohm_cm": null}, "structure": {"cell": {"a": 7.682, "c": 5.558}, "sites": [["Ti", "4d", "1/3", "2/3", 0], ["Ti", "6g", 0.2536, 0, 0.25], ["Ga", "6g", 0.5994, 0, 0.25], ["S", "2b", 0, 0, 0]], "relaxed_in": "r²SCAN", "starting_structure": "a guess, made by putting other elements into another crystal's structure, and relaxing or resizing it with learned potentials"}, "ground_state": {"method": "r²SCAN", "program": "dft", "energy_above_hull_meV_per_atom": 8, "magnetic_order": "antiferromagnetic"}, "notes_on_the_results": {"notes": ["No value is given. The ground state has moments, which a run in PBEsol didn't keep, and this calculation is of the crystal without them.", "The run's numbers follow all the same. They may be far off.", "By the Boltzmann equation, phonons give a perfect crystal 141 μΩ cm at 300 K, as the inverse of its mean conductivity. It is 159 in the plane of a and b, and 116 along c.", "Carriers, in r²SCAN: a plasma energy of 2.11 eV, 0.74 states per eV per atom at the Fermi level, and a root mean square speed of 0.19 × 10⁶ m/s. The plasma energy is a root mean square over directions. It is 1.96 in the plane of a and b, and 2.39 along c.", "Scattering: λ = 0.57, and λ_tr = 0.55 with each collision counted by how much it turns the current. Half of λ_tr comes from phonons under 15.1 meV. The lifetime, by Drude's formula, is 7.75 fs.", "In μΩ cm, the resistivity is 1207 λ_tr over the square of the plasma energy in eV, times 0.95 for how fully 300 K excites the phonons, and times 1.00 for the rest: the current favours the states that scatter least, and the bands change within kT of the Fermi level. With only the temperature and the phonons' excitation changed, as in Ziman's formula, it rises by 0.368% per K at 300 K, and falls to 22.0 μΩ cm at 77 K, where that formula errs high. Half of the resistivity at 77 K comes from phonons under 11.2 meV.", "The mean free path, weighted by the current, is 1.87 nm. That is so short that a real crystal's resistivity would begin to saturate, below this value. A square wire 8 nm wide along c, the best of three directions at right angles, would have 135 μΩ cm, if its walls scatter every electron diffusely. Wires in other directions may differ: in our two tests on cubic metals, they gave up to 7% more in NiAl, and about twice as much in ReO₃.", "By Drude's formula, the resistivity is scaled from the plasma energy on the Fermi surface's mesh to the converged one. The mean free path isn't scaled, and its change with the mesh isn't given. With an eighth of the points on the mesh for the Fermi surface, the resistivity comes out 1% lower, and the wire's differs by 1%. The full mesh's density of states is within 3% of the converged one. The phonons' own mesh wasn't refined.", "The remaining notes are on the crystal's structure and ground state.", "DFT often gives a metal weak moments that the real one lacks, so this one's may not be real."]}, "run_times": {"this_property": ["r²SCAN single point (18 atoms, 36 k-points): 11 s on 4 vCPUs (Intel Xeon).", "r²SCAN single point (18 atoms, 441 k-points): 12 s on 16 vCPUs (Intel Xeon).", "r²SCAN relaxation (18 atoms, 175 k-points, 4 steps): 19 s on 16 vCPUs (Intel Xeon).", "r²SCAN DFPT electron–phonon coupling with its ground state, Boltzmann resistivity and Eliashberg equations (18 atoms, 6×6×6 k-mesh, 2×2×2 q-mesh, 16×16×16 fine k- and q-mesh): 32 min on 60 vCPUs (Intel Xeon).", "Together these used 32 vCPU-hours."]}}